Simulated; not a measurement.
{"series": "The size of P on a site of O in crystals with a gap, at the charge +1", "what_changes": "the host", "about": "These values are gathered from the members' own records, and the series may have further members that aren't given here. A pair of members is compared in the methods that have both. The methods disagree on it if two put it in opposite orders, each by more than any stated margin, and it's otherwise too close to tell if one is within that margin. Signs are counted likewise. A percentage is null where the mean size is within the margin. Agreement between methods doesn't show that they're right.", "quantities": [{"quantity": "the relaxation volume with the Fermi level tied to the conduction band's edge, in Å³", "methods_and_checks": ["Plane-wave PAW DFT, from supercells' stresses, with each method on its own lattice. Against measurements, and as a share of their mean size, HSE06 missed the volumes of 12 dopants in Si, Ge, GaAs and diamond by 20% on average, the pressure shifts of 16 levels in Si, Ge, GaAs and InP by 19%, and the traceless dipoles of 6 defects in Si and diamond by 26%, with every clear sign right. Most of those levels' shifts are largely the band's own. No other host was checked, and so no oxide or nitride."], "members": [{"member": "bixbyite In2O3", "HSE06": 22.1, "DD-r²SCAN": 21.2, "r²SCAN": 21.5}, {"member": "crystalline InGaZnO4 with Ga and Zn ordered", "HSE06": 24.0, "DD-r²SCAN": 21.3, "r²SCAN": 20.5}, {"member": "monoclinic HfO2", "HSE06": 7.2, "DD-r²SCAN": 8.0, "r²SCAN": 7.9}, {"member": "rock-salt MgO", "HSE06": 29.1, "DD-r²SCAN": 28.9, "r²SCAN": 29.0}, {"member": "α-Al2O3", "HSE06": 24.4, "DD-r²SCAN": 24.0, "r²SCAN": 24.4}, {"member": "α-quartz", "note": "This volume may depend on the supercell."}, {"member": "β-Ga2O3", "HSE06": 23.4, "DD-r²SCAN": 22.8, "r²SCAN": 22.8}]}]}